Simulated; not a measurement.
{"title": "Ordered monolayers of R–PO(OH)₂ (R = 11-aminoundecyl) on bare Ru(0001)", "method": "Plane-wave PAW DFT in VASP 6.6.1, at 0 K with no vibrations. rev-vdW-DF2 relaxed the structures, and r²SCAN+rVV10, optB88-vdW and BEEF-vdW are single points on those. The three vdW-DFs use VASP's recommended PAW datasets at 500 eV, and r²SCAN+rVV10 harder ones at 600 eV. The single points have real-space projectors, a dipole correction and on a metal a finer mesh of k-points than the relaxations. Smearing is Gaussian, of 0.15 eV on a metal and otherwise 0.03, and energies are extrapolated to none. At each density, rigid molecules with extended chains were packed from random starts, the learned potential PET-MAD-S with D3 relaxed and varied the best of those, and DFT relaxed the lowest few. The free molecule is the lowest of up to four conformers, with its chain extended. A second search on the potential began from the lowest arrangements of the heads and their protons that it had found with ethyl tails.", "known_errors": "This kind of calculation missed our marks against measured monolayers, each of which was compared at its measured density, or else at the one with the lowest energy per molecule. For 33 layers the change of work function was off by 0.5 to 0.6 eV (69 to 87%, by the functional), mostly too negative, which is about as poor as guessing one value. Only 8 of those were measured from a clean face, and there rev-vdW-DF2 was off by 0.4 eV (56%). The tilts of 22 were off by 23° (109%), mostly too large. The thicknesses of 13 were off by 18%, and the densities of 18 by 19%, both mostly too small. The energies are unchecked. A second, harder search of 55 random layers found a packing over 0.1 eV lower for 3 of them, by up to 0.3 eV (16%). It moved their changes of work function, which depend strongly on the packing, by about 0.14 eV (12%) on average, and by up to 1.6 eV. Finer k-points moved 16 layers' energies by at most 0.02 eV (0.3% on average). The layer is a perfect crystal with at most three molecules in its cell, on a flat face. So small a cell can space the heads unevenly, which overstates a layer's crowding. A real layer has disordered chains, domains and pinholes, and may rebuild the face, as thiolates do on Cu, Ag and Au by binding adatoms. The search started from the stated form of the head, with acidic protons free to move, so another form may be lower. No barrier to forming the layer, or to its falling apart, was calculated. The energies leave out the entropy that a gas loses on binding, and any solvent, so they don't by themselves say which density forms. ", "face": {"name": "bare Ru(0001)", "made": "The slab was cut from the bulk crystal, with 4 atomic layers. The lowest 2 are held at the bulk's places. It keeps the lattice constants of r²SCAN+rVV10, and was relaxed again in each layer's own cell."}, "molecule": {"formula": "C₁₁H₂₆NO₃P", "smiles": "OP(=O)(O)CCCCCCCCCCCN", "R": "11-aminoundecyl"}, "equation": "R–PO(OH)₂ → RPO₃H* + ½ H₂", "notation": "* marks what is on the face, and a negative energy is downhill from the clean face and the gas. A tilt is from the face's normal, and the thickness runs from the clean face's highest atom to each molecule's highest, both other than H, and is averaged over the cell's molecules. The change of work function is that of the vacuum level over the face, against that under the slab.", "layers": [{"molecules_per_nm²": 4.54, "area_per_molecule_Å²": 22.0, "molecules_in_the_cell": 2, "k_points": "5×9", "energy_of_the_equation_per_molecule_eV": {"rev-vdW-DF2": -3.06, "r²SCAN+rVV10": -3.41, "optB88-vdW": -3.53, "BEEF-vdW": -2.16}, "energy_per_area_in_rev-vdW-DF2_eV_per_nm²": -13.9, "change_of_work_function_eV": {"rev-vdW-DF2": -3.0, "r²SCAN+rVV10": -2.96, "optB88-vdW": -2.95, "BEEF-vdW": -2.76}, "work_function_of_the_clean_slab_eV": {"rev-vdW-DF2": 5.34, "r²SCAN+rVV10": 5.16, "optB88-vdW": 5.32, "BEEF-vdW": 5.23}, "tilt_of_each_tail_degrees": [38, 41], "thickness_Å": 14.8, "gauche_bonds_within_the_cell's_tails": 0, "each_molecule's_bonds_to_the_face_Å": ["O–Ru 2.20, O–Ru 2.23, O–Ru 2.36", "O–Ru 2.14, O–Ru 2.16, O–Ru 2.31"], "packings_relaxed_with_the_potential": 239, "DFT's_other_packings_above_it_eV_per_molecule": [0.11, 0.26]}, {"molecules_per_nm²": 3.97, "area_per_molecule_Å²": 25.2, "molecules_in_the_cell": 1, "k_points": "8×9", "energy_of_the_equation_per_molecule_eV": {"rev-vdW-DF2": -2.99, "r²SCAN+rVV10": -3.3, "optB88-vdW": -3.46, "BEEF-vdW": -2.27}, "energy_per_area_in_rev-vdW-DF2_eV_per_nm²": -11.9, "change_of_work_function_eV": {"rev-vdW-DF2": -3.49, "r²SCAN+rVV10": -3.48, "optB88-vdW": -3.43, "BEEF-vdW": -3.24}, "work_function_of_the_clean_slab_eV": {"rev-vdW-DF2": 5.34, "r²SCAN+rVV10": 5.17, "optB88-vdW": 5.32, "BEEF-vdW": 5.23}, "tilt_of_each_tail_degrees": [46], "thickness_Å": 13.6, "gauche_bonds_within_the_cell's_tails": 0, "each_molecule's_bonds_to_the_face_Å": ["O–Ru 2.16, O–Ru 2.18, O–Ru 2.41"], "packings_relaxed_with_the_potential": 234, "DFT's_other_packings_above_it_eV_per_molecule": [0.08, 0.14]}, {"molecules_per_nm²": 3.17, "area_per_molecule_Å²": 31.5, "molecules_in_the_cell": 1, "k_points": "6×9", "energy_of_the_equation_per_molecule_eV": {"rev-vdW-DF2": -2.91, "r²SCAN+rVV10": -3.18, "optB88-vdW": -3.34, "BEEF-vdW": -2.3}, "energy_per_area_in_rev-vdW-DF2_eV_per_nm²": -9.2, "change_of_work_function_eV": {"rev-vdW-DF2": -2.63, "r²SCAN+rVV10": -2.63, "optB88-vdW": -2.59, "BEEF-vdW": -2.43}, "work_function_of_the_clean_slab_eV": {"rev-vdW-DF2": 5.34, "r²SCAN+rVV10": 5.17, "optB88-vdW": 5.32, "BEEF-vdW": 5.23}, "tilt_of_each_tail_degrees": [54], "thickness_Å": 12.0, "gauche_bonds_within_the_cell's_tails": 0, "each_molecule's_bonds_to_the_face_Å": ["O–Ru 2.14, O–Ru 2.16"], "packings_relaxed_with_the_potential": 240, "DFT's_other_packings_above_it_eV_per_molecule": [0.05, 0.06, 0.16]}], "between_the_densities": {"molecules_per_nm²_with_the_lowest_energy_per_molecule": {"rev-vdW-DF2": 4.54, "r²SCAN+rVV10": 4.54, "optB88-vdW": 4.54, "BEEF-vdW": 3.17}, "one_density_is_within_0.05_eV_of_the_lowest_in_every_method": false, "energy_of_each_added_molecule_eV": {"from 3.17 to 3.97 per nm²": {"rev-vdW-DF2": -3.3, "r²SCAN+rVV10": -3.8, "optB88-vdW": -4.0, "BEEF-vdW": -2.1}, "from 3.97 to 4.54 per nm²": {"rev-vdW-DF2": -3.5, "r²SCAN+rVV10": -4.2, "optB88-vdW": -4.0, "BEEF-vdW": -1.4}}, "note": "An added molecule's energy is a small difference between two layers, which magnifies their errors several times."}, "structure_of_one_layer": {"molecules_per_nm²": 4.54, "cell_Å": [[-9.44, 2.336, 0.0], [0.0, -4.671, 0.0], [0.0, 0.0, 42.0]], "atoms_Å": ["Ru -6.74 -0.78 1.00 held", "Ru -5.39 -1.56 3.13 held", "Ru -6.74 -0.78 5.27", "Ru -5.43 -1.56 7.33", "Ru -8.09 1.56 1.00 held", "Ru -6.74 0.78 3.13 held", "Ru -8.09 1.55 5.28", "Ru -6.74 0.78 7.29", "Ru -4.05 -0.78 1.00 held", "Ru -2.70 -1.56 3.13 held", "Ru -4.04 -0.78 5.27", "Ru -2.69 -1.55 7.33", "Ru -5.39 -3.11 1.00 held", "Ru -4.05 0.78 3.13 held", "Ru -5.40 -3.12 5.26", "Ru -4.05 0.78 7.31", "Ru -1.35 -0.78 1.00 held", "Ru 0.00 -1.56 3.13 held", "Ru -1.34 -0.78 5.29", "Ru 0.02 -1.56 7.34", "Ru -2.70 -3.11 1.00 held", "Ru -1.35 -3.89 3.13 held", "Ru -2.69 -3.11 5.28", "Ru -1.35 -3.89 7.36", "Ru 0.00 -3.11 1.00 held", "Ru -8.09 -1.56 3.13 held", "Ru -0.00 -3.12 5.29", "Ru -8.07 -1.56 7.34", "O -1.32 0.90 9.55", "P -0.06 1.57 10.08", "O 0.24 2.98 9.55", "O 1.22 0.66 9.69", "C -0.07 1.63 11.89", "C -1.23 2.42 12.51", "C -1.07 2.66 14.02", "C -2.20 3.50 14.62", "C -2.02 3.83 16.11", "C -3.15 4.72 16.65", "C -2.99 5.11 18.13", "C -4.12 6.01 18.63", "C -3.99 6.42 20.10", "C -5.15 7.30 20.57", "C -5.03 7.72 22.03", "N -6.22 8.50 22.42", "H 0.96 -0.33 9.76", "H -0.04 0.59 12.27", "H 0.90 2.09 12.18", "H -2.18 1.89 12.31", "H -1.32 3.39 11.98", "H -0.10 3.18 14.19", "H -0.99 1.69 14.54", "H -2.28 4.45 14.06", "H -3.16 2.98 14.48", "H -1.05 4.34 16.26", "H -1.97 2.89 16.70", "H -4.12 4.20 16.52", "H -3.21 5.64 16.04", "H -2.94 4.20 18.75", "H -2.02 5.63 18.27", "H -5.09 5.50 18.48", "H -4.17 6.92 18.00", "H -3.92 5.51 20.73", "H -3.04 6.97 20.25", "H -6.11 6.77 20.43", "H -5.21 8.20 19.93", "H -4.07 8.27 22.17", "H -4.99 6.83 22.67", "H -6.29 9.35 21.86", "H -6.15 8.80 23.40", "O -5.49 3.26 9.48", "P -4.25 3.98 9.98", "O -4.02 5.40 9.45", "O -2.93 3.09 9.63", "C -4.32 4.15 11.76", "C -5.51 5.02 12.17", "C -5.41 5.45 13.63", "C -6.54 6.37 14.08", "C -6.40 6.80 15.54", "C -7.51 7.72 16.02", "C -7.36 8.13 17.48", "C -8.48 9.04 17.97", "C -8.34 9.45 19.43", "C -9.49 10.33 19.91", "C -9.38 10.76 21.37", "N -10.58 11.52 21.77", "H -3.15 2.09 9.71", "H -4.36 3.16 12.24", "H -3.37 4.63 12.06", "H -6.44 4.46 12.00", "H -5.57 5.91 11.52", "H -4.44 5.97 13.79", "H -5.37 4.56 14.29", "H -6.58 7.26 13.42", "H -7.51 5.85 13.95", "H -5.42 7.31 15.67", "H -6.35 5.91 16.19", "H -8.49 7.22 15.88", "H -7.55 8.63 15.38", "H -7.31 7.23 18.11", "H -6.39 8.64 17.61", "H -9.45 8.52 17.83", "H -8.53 9.95 17.34", "H -8.26 8.55 20.07", "H -7.38 9.99 19.57", "H -10.45 9.79 19.77", "H -9.55 11.23 19.27", "H -8.43 11.33 21.52", "H -9.31 9.86 22.02", "H -10.67 12.35 21.18", "H -10.50 11.85 22.73"]}, "run_times": ["rev-vdW-DF2 relaxation of a molecule in VASP, with the learned potential PET-MAD-S choosing the steps, 4 runs (42 atoms): 250 to 518 s each on 32 vCPUs (AMD EPYC, Intel Xeon).", "single points of a molecule in VASP, in rev-vdW-DF2, optB88-vdW, BEEF-vdW (42 atoms): 497 s on 32 vCPUs (AMD EPYC).", "single points of a molecule in VASP, in r²SCAN+rVV10 (42 atoms): 528 s on 32 vCPUs (Intel Xeon).", "rev-vdW-DF2 relaxation of a molecule in VASP, with the learned potential PET-MAD-S choosing the steps (2 atoms): 160 s on 8 vCPUs (AMD EPYC).", "single points of a molecule in VASP, in rev-vdW-DF2, optB88-vdW, BEEF-vdW (2 atoms): 206 s on 8 vCPUs (AMD EPYC).", "single points of a molecule in VASP, in r²SCAN+rVV10 (2 atoms): 183 s on 8 vCPUs (AMD EPYC).", "search over packings with the learned potential PET-MAD-S and D3, 6 runs (52 to 110 atoms): 262 to 738 s each on 32 vCPUs (AMD EPYC, Intel Xeon).", "rev-vdW-DF2 relaxation in VASP, with the learned potential PET-MAD-S choosing the steps, 12 runs (57 to 110 atoms): 626 to 4,507 s each on 32 vCPUs (AMD EPYC, Intel Xeon).", "rev-vdW-DF2 relaxation in VASP, with the learned potential PET-MAD-S choosing the steps, 8 runs (16 to 28 atoms): 788 to 3,980 s each on 16 vCPUs (AMD EPYC, Intel Xeon).", "single points in VASP, in rev-vdW-DF2, optB88-vdW, BEEF-vdW, 4 runs (57 to 110 atoms): 2,145 to 4,519 s each on 32 vCPUs (AMD EPYC, Intel Xeon).", "single points in VASP, in r²SCAN+rVV10, 6 runs (16 to 110 atoms): 1,466 to 6,589 s each on 32 vCPUs (AMD EPYC, Intel Xeon).", "single points in VASP, in rev-vdW-DF2, with spin, 3 runs (57 to 110 atoms): 772 to 1,852 s each on 32 vCPUs (AMD EPYC).", "single points in VASP, in rev-vdW-DF2, optB88-vdW, BEEF-vdW, 4 runs (16 to 28 atoms): 3,461 to 6,233 s each on 16 vCPUs (AMD EPYC).", "search over packings with the learned potential PET-MAD-S and D3, 12 runs (28 to 61 atoms): 126 to 444 s each on 16 vCPUs (AMD EPYC, Intel Xeon)."]}